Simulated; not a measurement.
{"material": "LiAg", "structure_type": "space group Pm-3m", "space_group": "Pm-3m (221)", "method": "Plane-wave PAW DFT, on a perfect, fully ordered crystal. r²SCAN, PBEsol and RPBE each relaxed it at 0 K within its space group, and searched its primitive cell for a lower electronic or magnetic state. Each keeps its own lattice. The main method is r²SCAN, whose lattice and moments any further method takes, with no such search. Spin–orbit coupling is left out unless it's named. The values are thermal means at 295 K over the interpolated bands' Fermi surface, of both spins. ρλ is the resistivity times the mean free path if every state has the same path, and at equal specularity and reflection a lower one usually means that walls and grain boundaries cost less. Its mean is that of the mean conductivity. The ballistic conductance is per area of the named plane. Sheets are counted in the double-zone scheme where the space group sticks bands together. These values have no lab check of their own.", "conventional_cell_by_method": {"r²SCAN": {"a_A": 3.1441}, "PBEsol": {"a_A": 3.109}, "RPBE": {"a_A": 3.2397}}, "primitive_cell_in_r²SCAN": {"vectors_A": [[3.1441, 0.0, 0.0], [0.0, 3.1441, 0.0], [0.0, 0.0, 3.1441]], "fractional_sites": [["Li", 0.0, 0.0, 0.0], ["Ag", 0.5, 0.5, 0.5]]}, "by_method": {"r²SCAN": {"rho_lambda_1e-16_ohm_m2": 9.72, "ballistic_conductance_1e15_S_m2": {"(001)": 0.769, "(110)": 0.745, "(111)": 0.804, "mean over all planes": 0.772}, "area_of_both_spins_per_A2": 31.5, "mean_speed_1e5_m_s": 11.9, "states_per_eV_and_atom": 0.274}, "PBEsol": {"rho_lambda_1e-16_ohm_m2": 9.33, "ballistic_conductance_1e15_S_m2": {"(001)": 0.798, "(110)": 0.775, "(111)": 0.842, "mean over all planes": 0.804}, "area_of_both_spins_per_A2": 32.8, "mean_speed_1e5_m_s": 11.3, "states_per_eV_and_atom": 0.299}, "RPBE": {"rho_lambda_1e-16_ohm_m2": 10.6, "ballistic_conductance_1e15_S_m2": {"(001)": 0.707, "(110)": 0.684, "(111)": 0.733, "mean over all planes": 0.707}, "area_of_both_spins_per_A2": 28.8, "mean_speed_1e5_m_s": 11.1, "states_per_eV_and_atom": 0.29}, "r²SCAN with spin–orbit coupling": {"rho_lambda_1e-16_ohm_m2": 9.87, "ballistic_conductance_1e15_S_m2": {"(001)": 0.758, "(110)": 0.733, "(111)": 0.793, "mean over all planes": 0.76}, "area_of_both_spins_per_A2": 31.0, "mean_speed_1e5_m_s": 11.9, "states_per_eV_and_atom": 0.274}, "LAK": {"rho_lambda_1e-16_ohm_m2": 9.51, "ballistic_conductance_1e15_S_m2": {"(001)": 0.787, "(110)": 0.76, "(111)": 0.822, "mean over all planes": 0.788}, "area_of_both_spins_per_A2": 32.1, "mean_speed_1e5_m_s": 11.9, "states_per_eV_and_atom": 0.282}, "TASK": {"rho_lambda_1e-16_ohm_m2": 10.1, "ballistic_conductance_1e15_S_m2": {"(001)": 0.738, "(110)": 0.718, "(111)": 0.768, "mean over all planes": 0.74}, "area_of_both_spins_per_A2": 30.2, "mean_speed_1e5_m_s": 13.1, "states_per_eV_and_atom": 0.235}, "HSE06": {"rho_lambda_1e-16_ohm_m2": 9.59, "ballistic_conductance_1e15_S_m2": {"(001)": 0.781, "(110)": 0.755, "(111)": 0.814, "mean over all planes": 0.782}, "area_of_both_spins_per_A2": 31.9, "mean_speed_1e5_m_s": 13.0, "states_per_eV_and_atom": 0.254}}, "mean_rho_lambda": {"range_across_methods_as_percent_of_their_mean": 13.0, "over_copper's_in_the_same_functional": {"r²SCAN": 1.48, "PBEsol": 1.43, "RPBE": 1.53, "r²SCAN with spin–orbit coupling": 1.5, "LAK": 1.44, "TASK": 1.54, "HSE06": 1.46}}, "sheets_in_r²SCAN_at_0_K_with_at_least_1_percent_of_the_area": [{"copies": 1, "form": "open", "percent_of_the_area": 37.0, "mean_speed_1e5_m_s": 12.2}, {"copies": 3, "form": "closed, around electrons", "percent_of_the_area": 63.0, "mean_speed_1e5_m_s": 11.7}], "percent_of_the_projected_states_within_0.1_eV_of_the_Fermi_level_in_r²SCAN": {"Li s": 40, "Li p": 13, "Ag s": 25, "Ag p": 17, "Ag d": 6}, "run_times": ["r²SCAN relaxation of the crystal, with a search for lower electronic states, in the DFT code (2 atoms): 18 s on 32 vCPUs (Intel Xeon).", "PBEsol relaxation of the crystal, with a search for lower electronic states, in the DFT code (2 atoms): 12 s on 32 vCPUs (AMD EPYC).", "RPBE relaxation of the crystal, with a search for lower electronic states, in the DFT code (2 atoms): 9 s on 32 vCPUs (AMD EPYC).", "r²SCAN Fermi surface, in the DFT code (2 atoms): 6 s on 16 vCPUs (AMD EPYC).", "PBEsol Fermi surface, in the DFT code (2 atoms): 4 s on 16 vCPUs (Intel Xeon 6975P-C).", "RPBE Fermi surface, in the DFT code (2 atoms): 5 s on 16 vCPUs (Intel Xeon 6975P-C).", "r²SCAN with spin–orbit coupling Fermi surface, in the DFT code (2 atoms): 6 s on 16 vCPUs (AMD EPYC).", "LAK Fermi surface, in the DFT code (2 atoms): 7 s on 16 vCPUs (Intel Xeon 6975P-C).", "TASK Fermi surface, in the DFT code (2 atoms): 6 s on 16 vCPUs (Intel Xeon 6975P-C).", "HSE06 Fermi surface, in the DFT code (2 atoms): 11 s on 16 vCPUs (Intel Xeon)."]}